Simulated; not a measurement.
{"series": "Adsorption of compounds of Al on a free monolayer of WSe₂", "what_changes": "the ligands", "about": "These values are gathered from the members' own records, and the series may have further members that aren't given here. A pair of members is compared in the methods that have both. The methods disagree on it if two put it in opposite orders, each by more than any stated margin, and it's otherwise too close to tell if one is within that margin. Signs are counted likewise. A percentage is null where the mean size is within the margin. Agreement between methods doesn't show that they're right.", "quantities": [{"quantity": "adsorption energy, in eV", "methods_and_checks": ["Plane-wave PAW DFT, with one adsorbate in a periodic slab's cell. A learned potential proposed the poses, r²SCAN+rVV10 relaxed the best, and the other functionals took its lowest structure, which they relaxed again on metals and left as it was elsewhere, so another form may be lower in them. Each value is for the lowest structure found in which the adsorbate stays whole, counted from the clean slab and the free adsorbate, and is negative for binding. A member that reacted in every start, or in effect in its lowest structure, is missing. Reactions weren't searched for and no barrier was calculated, so a member with no remark on a lower product may be only metastable too. Members can also differ in their cell, as each one's coverage shows, and unlike surfaces in their slab's thickness and in how fully they're ended."], "members": [{"member": "AlCl3", "note": "0.7 per nm²; Al bonded to the surface's Se at 2.67 Å; counted from the monomer, though its vapour can be largely dimers; its class is unchecked against measurements", "r²SCAN+rVV10": -0.76, "rev-vdW-DF2": -0.69, "RPBE-D3": -0.86, "HSE06-D3": -1.15, "ωB97M-V": -0.82}, {"member": "AlMe2Cl", "note": "0.7 per nm²; Al partly bonded to the surface's Se at 2.90 Å; counted from the monomer, though its vapour can be largely dimers; its class is unchecked against measurements", "r²SCAN+rVV10": -0.57, "rev-vdW-DF2": -0.52, "RPBE-D3": -0.67, "HSE06-D3": -0.9, "ωB97M-V": -0.65}, {"member": "AlMe3", "note": "0.7 per nm²; Al partly bonded to the surface's Se at 2.97 Å; counted from the monomer, though its vapour can be largely dimers; its class is unchecked against measurements", "r²SCAN+rVV10": -0.54, "rev-vdW-DF2": -0.49, "RPBE-D3": -0.63, "HSE06-D3": -0.83, "ωB97M-V": -0.62}, {"member": "AlMe2(OiPr)", "note": "0.7 per nm²; Al partly bonded to the surface's Se at 2.98 Å; counted from the monomer, though its vapour can be largely dimers; its class is unchecked against measurements", "r²SCAN+rVV10": -0.67, "rev-vdW-DF2": -0.6, "RPBE-D3": -0.76, "HSE06-D3": -1.02, "ωB97M-V": -0.79}, {"member": "AlEt3", "note": "0.7 per nm²; Al partly bonded to the surface's Se at 3.10 Å; counted from the monomer, though its vapour can be largely dimers; its class is unchecked against measurements", "r²SCAN+rVV10": -0.75, "rev-vdW-DF2": -0.7, "RPBE-D3": -0.89, "HSE06-D3": -1.15, "ωB97M-V": -0.9}], "agreement": {"margin": 0.05, "all methods": {"on_each_member's_sign": {"agree": 5, "disagree": 0}, "on_each_pair's_order": {"agree": 7, "disagree": 0, "too_close_to_tell": 3}}, "rev-vdW-DF2 against r²SCAN+rVV10": {"on_each_member's_sign": {"agree": 5, "disagree": 0}, "on_each_pair's_order": {"agree": 8, "disagree": 0, "too_close_to_tell": 2}, "mean_difference": 0.058, "mean_absolute_difference_as_percent_of_the_mean_size": 8.8, "mean_absolute_difference_in_changes_between_members_as_percent_of_their_mean_size": 9.7}, "RPBE-D3 against r²SCAN+rVV10": {"on_each_member's_sign": {"agree": 5, "disagree": 0}, "on_each_pair's_order": {"agree": 8, "disagree": 0, "too_close_to_tell": 2}, "mean_difference": -0.104, "mean_absolute_difference_as_percent_of_the_mean_size": 15.8, "mean_absolute_difference_in_changes_between_members_as_percent_of_their_mean_size": 17.7}, "HSE06-D3 against r²SCAN+rVV10": {"on_each_member's_sign": {"agree": 5, "disagree": 0}, "on_each_pair's_order": {"agree": 8, "disagree": 0, "too_close_to_tell": 2}, "mean_difference": -0.352, "mean_absolute_difference_as_percent_of_the_mean_size": 53.5, "mean_absolute_difference_in_changes_between_members_as_percent_of_their_mean_size": 45.2}, "ωB97M-V against r²SCAN+rVV10": {"on_each_member's_sign": {"agree": 5, "disagree": 0}, "on_each_pair's_order": {"agree": 7, "disagree": 0, "too_close_to_tell": 3}, "mean_difference": -0.098, "mean_absolute_difference_as_percent_of_the_mean_size": 14.9, "mean_absolute_difference_in_changes_between_members_as_percent_of_their_mean_size": 35.5}}}]}